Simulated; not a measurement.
{"material": "P2₁2₁2₁ GeF₂(011) on P4/nmm ThOSe(001)", "family": "junctions of semiconductors and insulators", "design": {"substrate": "ThOSe", "film": "GeF2", "fit": 1}, "method": "One abrupt interface between two stoichiometric slabs in vacuum, at 0 K, with the film strained to the substrate. Indices are on the axes of each space group's standard setting. Each crystal was relaxed beforehand in r²SCAN+rVV10 in VASP. The learned potential PET-MAD ranked its faces and endings, and with D3 chose the arrangement, and but for magnetic metals and some other magnets set the film's thinning and inner displacements and each slab's far face, which DFT holds as they are. r²SCAN+rVV10 in our DFT code (PAW, 480 eV, dipole correction) relaxed up to 6 Å on each side of the interface, and the same atoms of each slab alone, for up to three pairs of endings. The values are those of the pair with the highest work of separation less the cost of its two cuts, which is the potential's less what the bare slabs gain in DFT. Band edges are those of the unstrained bulk crystals in HSE06, plus any spin–orbit shift from r²SCAN in VASP, lined up by the atoms' potentials in each slab's middle, and followed to the interface along any field there.", "check_against_measurements": {"summary": "The valence offsets were compared with published measurements on 103 pairs, whatever face was measured, and the conduction offsets on 40, many of them derived from measured gaps. They were 0.91 and 0.93 eV off (root mean square). Half of the valence offsets were within 0.38 eV, but 19 missed by over 1 eV, and the worst by 3.9 eV. Sorted afterwards, those with a face that is said to be made neutral by a partly filled plane, or with a warning of a field, did no better than predicting no change, and those with a gap of over 6 eV were about 1.2 eV off. The work and the dipole are unchecked. About a fifth of the library was added after this comparison: most of its magnets, ordered alloys and semimetals, every crystal of over 24 atoms, and those with Pr, Nd or a noble gas.", "properties": {"valence offset": {"bar": "missed, with a mean error in a change of 0.92 eV, against a bar of 0.35 and 1.76 for predicting no change", "least_change_taken_as_resolved": "0.95 eV"}, "conduction offset": {"bar": "missed, with a mean error in a change of 0.70 eV, against a bar of 0.35 and 1.42 for predicting no change", "least_change_taken_as_resolved": "0.95 eV"}}}, "warnings": ["Nothing tests how far the two crystals would react in time, or whether this interface could be grown. Other faces, endings or oxygen contents can give very different values."], "caution": "Some of these results are doubtful; see the notes after them.", "substrate": {"formula": "ThOSe", "space_group": "P4/nmm", "lattice_lengths_A": [4.03, 4.03, 7.042], "face": "(001)", "cells_in_the_ending": 1, "outer_planes_before_relaxing": "Se, Th at 1.2 Å, O₂ at 2.5 Å", "on_the_relaxed_bare_face": "each element's outermost atom lies at a depth of 0.0 Å for Se, 1.3 Å for Th and 2.6 Å for O", "hse06_gap_eV": 1.31, "r2scan_rvv10_gap_without_spin_orbit_coupling_eV": 1.17, "spin_orbit_coupling_included": true, "bare_ionisation_energy_eV": 6.3, "bare_electron_affinity_eV": 4.99}, "film": {"formula": "GeF2", "space_group": "P2_12_12_1", "lattice_lengths_A": [4.41, 5.09, 7.952], "face": "(011)", "cells_in_the_ending": 1, "outer_planes_before_relaxing": "GeF, F at 0.4 Å, F₂ at 0.9 Å, Ge at 1.1 Å", "on_the_relaxed_bare_face": "each element's outermost atom lies at a depth of 0.0 Å for Ge and 0.0 Å for F", "note": "The lattice lengths are the unstrained crystal's, and the bare levels the strained film's.", "hse06_gap_eV": 5.14, "r2scan_rvv10_gap_without_spin_orbit_coupling_eV": 4.42, "spin_orbit_coupling_included": true, "bare_ionisation_energy_eV": 7.18, "bare_electron_affinity_eV": 2.04}, "fit": "2 cells of GeF₂(011) on 5 of ThOSe(001), with [01-1] along [120], in 81.2 Å² and 240 atoms; the film is strained by +2.2% and −4.6% in the plane and +0.8% along its normal", "values": {"valence_offset_eV": -1.31, "conduction_offset_eV": 2.52, "work_of_separation_J_per_m2": 0.38, "shortest_distance_across_A": 2.28, "interface_dipole_eV": -0.44, "alignment": "straddling (type I), with the lower conduction edge in ThOSe and the higher valence edge in ThOSe"}, "standard_errors": {"valence_offset_eV": 0.06, "conduction_offset_eV": 0.06, "interface_dipole_eV": 0.06}, "definitions": {"valence_offset_eV": "The film's valence edge less the substrate's.", "conduction_offset_eV": "The film's conduction edge less the substrate's.", "work_of_separation_J_per_m2": "The energy to part the interface into two relaxed slabs, with the film still strained.", "shortest_distance_across_A": "The shortest distance between an atom of the substrate and one of the film.", "interface_dipole_eV": "How far joining raises the film's levels against the substrate's, from where a common vacuum level puts them.", "standard_errors": "Rough allowances for tied endings, a field in a slab, charge in r²SCAN's bands or a semimetal's gap on the k-mesh. They aren't statistical, and leave out the method's own error."}, "search": ["the learned potential PET-MAD, with D3's dispersion, relaxed 32 placings, and has a work of separation of 0.45 J/m² for this one", "ThOSe ends, before relaxing and in one cell of its face, in Se, Th at 1.2 Å, O₂ at 2.5 Å", "GeF₂ ends, before relaxing and in one cell of its face, in GeF, F at 0.4 Å, F₂ at 0.9 Å, Ge at 1.1 Å", "GeF₂ is chiral, and the search may have laid it in either hand"], "other_endings": [], "bonding": "shortest distance across 2.28 Å (F–Th, the film's atom first); contacts within 1.17 times their covalent radii and 0.7 Å of both atoms' shortest: F–Th 2.5 per nm² at 2.28–2.48 Å, Ge–Se 2.5 per nm² at 2.63–2.76 Å", "structure": {"cell_A": [[4.03, 8.06, 0.0], [-8.06, 4.03, 0.0], [0.0, 0.0, 64.0]], "symbols": "Se Th O O Th Se Se Th O O Th Se Se Th O O Th Se Se Th O O Th Se Se Th O O Th Se Se Th O O Th Se Se Th O O Th Se Se Th O O Th Se Se Th O O Th Se Se Th O O Th Se Se Th O O Th Se Se Th O O Th Se Se Th O O Th Se Se Th O O Th Se Se Th O O Th Se Se Th O O Th Se Se Th O O Th Se Se Th O O Th Se Se Th O O Th Se Se Th O O Th Se Ge F F F F Ge Ge F F F F Ge Ge F F F F Ge Ge F F F F Ge Ge F F F F Ge Ge F F F F Ge Ge F F F F Ge Ge F F F F Ge Ge F F F F Ge Ge F F F F Ge Ge F F F F Ge Ge F F F F Ge Ge F F F F Ge Ge F F F F Ge Ge F F F F Ge Ge F F F F Ge Ge F F F F Ge Ge F F F F Ge Ge F F F F Ge Ge F F F F Ge", "substrate_atoms": 120, "positions_from_the_learned_potential_A": [[-2.02, 4.03, 7.46], [-4.03, 6.04, 8.74], [-4.03, 4.03, 10.03], [-2.01, 6.05, 10.04], [-2.02, 4.03, 11.36], [-4.03, 6.05, 12.56], [-2.02, 4.03, 14.51], [-4.03, 6.05, 15.73], [-4.03, 4.03, 17.06], [-2.02, 6.05, 17.06], [-2.02, 4.03, 18.38], [-4.03, 6.05, 19.61], [-2.02, 4.03, 21.55], [-4.03, 6.05, 22.77], [-4.03, 4.03, 24.1], [-2.02, 6.05, 24.1], [-2.02, 4.03, 25.42], [-4.03, 6.05, 26.65], [-2.02, 4.03, 28.59], [-4.04, 6.05, 29.79], [-4.03, 4.04, 31.09], [-2.0, 6.03, 31.11], [-2.04, 4.01, 32.43], [-3.98, 6.0, 33.69], [-2.02, 8.06, 7.46], [-4.03, 10.07, 8.74], [-4.03, 8.06, 10.03], [-2.01, 10.08, 10.04], [-2.02, 8.06, 11.36], [-4.03, 10.08, 12.56], [-2.02, 8.06, 14.51], [-4.03, 10.08, 15.73], [-4.03, 8.06, 17.06], [-2.02, 10.08, 17.06], [-2.02, 8.06, 18.38], [-4.03, 10.08, 19.61], [-2.02, 8.06, 21.55], [-4.03, 10.08, 22.77], [-4.03, 8.06, 24.1], [-2.02, 10.08, 24.1], [-2.02, 8.06, 25.42], [-4.03, 10.08, 26.65], [-2.02, 8.06, 28.59], [-4.06, 10.08, 29.82], [-4.03, 8.05, 31.12], [-2.02, 10.08, 31.08], [-2.02, 8.05, 32.34], [-3.9, 10.01, 33.64], [-6.05, 4.03, 7.46], [-0.0, 2.01, 8.74], [-8.06, 4.03, 10.03], [-6.04, 6.05, 10.04], [-6.05, 4.03, 11.36], [0.0, 2.02, 12.56], [-6.05, 4.03, 14.51], [0.0, 2.02, 15.73], [0.0, 0.0, 17.06], [-6.05, 6.05, 17.06], [-6.05, 4.03, 18.38], [0.0, 2.02, 19.61], [-6.05, 4.03, 21.55], [0.0, 2.02, 22.77], [0.0, 0.0, 24.1], [-6.05, 6.05, 24.1], [-6.05, 4.03, 25.42], [0.0, 2.02, 26.65], [-6.05, 4.03, 28.59], [-0.01, 2.02, 29.84], [-4.03, 12.09, 31.13], [-6.04, 6.06, 31.13], [-6.03, 4.05, 32.4], [0.01, 2.02, 33.67], [2.01, 4.03, 7.46], [-0.0, 6.04, 8.74], [0.0, 4.03, 10.03], [2.02, 6.05, 10.04], [2.02, 4.03, 11.36], [-0.0, 6.05, 12.56], [2.02, 4.03, 14.51], [-0.0, 6.05, 15.73], [0.0, 4.03, 17.06], [2.02, 6.05, 17.06], [2.02, 4.03, 18.38], [-0.0, 6.05, 19.61], [2.02, 4.03, 21.55], [-0.0, 6.05, 22.77], [0.0, 4.03, 24.1], [2.02, 6.05, 24.1], [2.02, 4.03, 25.42], [-0.0, 6.05, 26.65], [2.02, 4.03, 28.59], [0.03, 6.03, 29.82], [0.01, 4.05, 31.16], [2.01, 6.02, 31.19], [-6.03, 8.02, 32.53], [-0.14, 6.03, 33.76], [2.01, 8.06, 7.46], [-0.0, 10.07, 8.74], [0.0, 8.06, 10.03], [-2.01, 2.02, 10.04], [2.02, 8.06, 11.36], [-4.03, 2.02, 12.56], [2.02, 8.06, 14.51], [-4.03, 2.02, 15.73], [0.0, 8.06, 17.06], [-2.02, 2.02, 17.06], [2.02, 8.06, 18.38], [-4.03, 2.02, 19.61], [2.02, 8.06, 21.55], [-4.03, 2.02, 22.77], [0.0, 8.06, 24.1], [-2.02, 2.02, 24.1], [2.02, 8.06, 25.42], [-4.03, 2.02, 26.65], [2.02, 8.06, 28.59], [0.0, 10.07, 29.79], [0.0, 8.05, 31.13], [-2.02, 2.02, 31.13], [2.02, 8.08, 32.51], [-4.1, 2.11, 33.66], [-1.74, 10.82, 56.54], [-1.69, 8.98, 56.52], [-5.08, 5.49, 56.24], [-2.58, 6.42, 56.0], [-0.13, 0.78, 55.66], [-4.87, 9.0, 55.67], [-4.04, 5.52, 54.79], [-2.56, 10.81, 54.68], [-4.62, 7.35, 54.45], [2.62, 5.76, 54.05], [-6.17, 5.14, 53.68], [-7.53, 3.98, 53.48], [-2.71, 8.34, 52.37], [-2.87, 6.52, 52.1], [-6.28, 3.17, 51.9], [-3.8, 4.12, 51.54], [2.81, 6.35, 51.27], [-6.06, 6.7, 51.24], [-5.35, 3.13, 50.24], [-3.82, 8.3, 50.19], [-5.88, 4.91, 49.94], [1.46, 3.44, 49.58], [-3.21, 10.75, 49.45], [-4.67, 9.59, 49.16], [-3.93, 6.0, 48.02], [-4.06, 4.15, 47.74], [-3.41, 8.87, 47.56], [-0.94, 9.83, 47.22], [1.64, 4.0, 46.95], [-7.24, 4.36, 46.93], [-2.49, 8.85, 45.92], [-4.99, 5.96, 45.87], [-3.03, 10.63, 45.62], [0.29, 1.09, 45.26], [-4.38, 8.4, 45.13], [-5.84, 7.25, 44.84], [-5.1, 3.66, 43.7], [-1.2, 9.86, 43.42], [-4.58, 6.53, 43.24], [-2.12, 7.49, 42.9], [0.47, 1.66, 42.63], [-4.38, 10.08, 42.61], [-3.66, 6.51, 41.6], [-6.16, 3.62, 41.55], [-4.2, 8.25, 41.3], [3.11, 6.84, 40.98], [-5.59, 6.04, 40.71], [-7.06, 4.93, 40.6], [-2.21, 9.3, 39.12], [-2.28, 7.35, 38.96], [-5.89, 4.06, 38.57], [-3.54, 5.18, 38.12], [3.41, 7.27, 38.36], [-5.8, 7.68, 36.89], [-5.0, 3.99, 36.98], [-2.96, 9.41, 37.06], [-5.61, 5.81, 36.49], [1.96, 4.0, 35.06], [-7.09, 3.76, 36.1], [-4.35, 10.5, 36.33], [2.29, 8.81, 56.54], [2.34, 6.97, 56.52], [-1.05, 3.48, 56.24], [1.45, 4.4, 56.0], [-4.16, 2.8, 55.66], [-0.84, 6.98, 55.67], [-0.01, 3.5, 54.79], [1.47, 8.8, 54.68], [-0.59, 5.33, 54.45], [-1.41, 7.78, 54.05], [-2.14, 3.13, 53.68], [-3.5, 1.96, 53.48], [1.32, 6.33, 52.37], [1.16, 4.51, 52.1], [-2.25, 1.15, 51.9], [0.23, 2.1, 51.54], [-1.22, 8.36, 51.27], [-2.03, 4.69, 51.24], [-1.32, 1.12, 50.24], [0.21, 6.29, 50.19], [-1.85, 2.9, 49.94], [-2.57, 5.45, 49.58], [0.82, 8.73, 49.45], [-0.64, 7.58, 49.16], [0.1, 3.99, 48.02], [-0.03, 2.13, 47.74], [0.62, 6.85, 47.56], [3.09, 7.82, 47.22], [-2.39, 6.02, 46.95], [-3.21, 2.35, 46.93], [1.54, 6.83, 45.92], [-0.96, 3.95, 45.87], [1.0, 8.62, 45.62], [-3.74, 3.11, 45.26], [-0.35, 6.39, 45.13], [-1.81, 5.24, 44.84], [-1.07, 1.64, 43.7], [2.83, 7.85, 43.42], [-0.55, 4.51, 43.24], [1.91, 5.47, 42.9], [-3.56, 3.68, 42.63], [-0.35, 8.06, 42.61], [0.37, 4.49, 41.6], [-2.13, 1.6, 41.55], [-0.16, 6.22, 41.26], [-0.86, 8.78, 40.99], [-1.63, 4.07, 40.8], [-3.04, 2.88, 40.55], [1.82, 7.18, 39.37], [1.73, 5.4, 39.21], [-1.78, 2.5, 38.61], [0.43, 3.27, 37.19], [-0.63, 9.32, 38.26], [-1.73, 5.57, 38.17], [-1.24, 2.13, 36.85], [0.7, 6.68, 36.99], [-1.98, 3.67, 36.23], [-1.89, 6.49, 36.5], [1.91, 8.02, 34.72], [-0.33, 7.64, 35.86]], "relaxed_positions_A": [[-2.02, 4.03, 7.46], [-4.03, 6.04, 8.74], [-4.03, 4.03, 10.03], [-2.01, 6.05, 10.04], [-2.02, 4.03, 11.36], [-4.03, 6.05, 12.56], [-2.02, 4.03, 14.51], [-4.03, 6.05, 15.73], [-4.03, 4.03, 17.06], [-2.02, 6.05, 17.06], [-2.02, 4.03, 18.38], [-4.03, 6.05, 19.61], [-2.02, 4.03, 21.55], [-4.03, 6.05, 22.77], [-4.03, 4.03, 24.1], [-2.02, 6.05, 24.1], [-2.02, 4.03, 25.42], [-4.03, 6.05, 26.65], [-2.02, 4.03, 28.59], [-4.04, 6.05, 29.79], [-4.04, 4.04, 31.09], [-2.01, 6.04, 31.11], [-2.06, 4.01, 32.43], [-4.0, 6.0, 33.73], [-2.02, 8.06, 7.46], [-4.03, 10.07, 8.74], [-4.03, 8.06, 10.03], [-2.01, 10.08, 10.04], [-2.02, 8.06, 11.36], [-4.03, 10.08, 12.56], [-2.02, 8.06, 14.51], [-4.03, 10.08, 15.73], [-4.03, 8.06, 17.06], [-2.02, 10.08, 17.06], [-2.02, 8.06, 18.38], [-4.03, 10.08, 19.61], [-2.02, 8.06, 21.55], [-4.03, 10.08, 22.77], [-4.03, 8.06, 24.1], [-2.02, 10.08, 24.1], [-2.02, 8.06, 25.42], [-4.03, 10.08, 26.65], [-2.02, 8.06, 28.59], [-4.06, 10.08, 29.82], [-4.04, 8.05, 31.13], [-2.02, 10.08, 31.08], [-2.03, 8.05, 32.36], [-3.91, 10.02, 33.68], [-6.05, 4.03, 7.46], [-0.0, 2.01, 8.74], [-8.06, 4.03, 10.03], [-6.04, 6.05, 10.04], [-6.05, 4.03, 11.36], [0.0, 2.02, 12.56], [-6.05, 4.03, 14.51], [0.0, 2.02, 15.73], [0.0, 0.0, 17.06], [-6.05, 6.05, 17.06], [-6.05, 4.03, 18.38], [0.0, 2.02, 19.61], [-6.05, 4.03, 21.55], [0.0, 2.02, 22.77], [0.0, 0.0, 24.1], [-6.05, 6.05, 24.1], [-6.05, 4.03, 25.42], [0.0, 2.02, 26.65], [-6.05, 4.03, 28.59], [-0.01, 2.02, 29.84], [-4.03, 12.09, 31.14], [-6.05, 6.06, 31.14], [-6.04, 4.05, 32.41], [-0.02, 2.01, 33.73], [2.01, 4.03, 7.46], [-0.0, 6.04, 8.74], [0.0, 4.03, 10.03], [2.02, 6.05, 10.04], [2.02, 4.03, 11.36], [0.0, 6.05, 12.56], [2.02, 4.03, 14.51], [0.0, 6.05, 15.73], [0.0, 4.03, 17.06], [2.02, 6.05, 17.06], [2.02, 4.03, 18.38], [0.0, 6.05, 19.61], [2.02, 4.03, 21.55], [0.0, 6.05, 22.77], [0.0, 4.03, 24.1], [2.02, 6.05, 24.1], [2.02, 4.03, 25.42], [0.0, 6.05, 26.65], [2.02, 4.03, 28.59], [0.02, 6.03, 29.82], [-0.0, 4.05, 31.17], [2.0, 6.03, 31.2], [-6.04, 8.02, 32.55], [-0.14, 6.04, 33.78], [2.01, 8.06, 7.46], [-0.0, 10.07, 8.74], [0.0, 8.06, 10.03], [-2.01, 2.02, 10.04], [2.02, 8.06, 11.36], [-4.03, 2.02, 12.56], [2.02, 8.06, 14.51], [-4.03, 2.02, 15.73], [0.0, 8.06, 17.06], [-2.02, 2.02, 17.06], [2.02, 8.06, 18.38], [-4.03, 2.02, 19.61], [2.02, 8.06, 21.55], [-4.03, 2.02, 22.77], [0.0, 8.06, 24.1], [-2.02, 2.02, 24.1], [2.02, 8.06, 25.42], [-4.03, 2.02, 26.65], [2.02, 8.06, 28.59], [-0.0, 10.07, 29.79], [-0.01, 8.05, 31.14], [-2.03, 2.02, 31.13], [2.01, 8.07, 32.52], [-4.1, 2.11, 33.71], [-1.69, 10.82, 56.46], [-1.64, 8.98, 56.44], [-5.03, 5.48, 56.16], [-2.54, 6.41, 55.92], [-0.08, 0.77, 55.58], [-4.82, 8.99, 55.59], [-3.99, 5.51, 54.71], [-2.51, 10.8, 54.6], [-4.57, 7.34, 54.37], [2.67, 5.75, 53.97], [-6.12, 5.14, 53.6], [-7.48, 3.97, 53.4], [-2.66, 8.34, 52.29], [-2.82, 6.52, 52.02], [-6.24, 3.16, 51.82], [-3.75, 4.11, 51.46], [2.86, 6.34, 51.19], [-6.01, 6.7, 51.16], [-5.3, 3.12, 50.16], [-3.77, 8.3, 50.11], [-5.84, 4.9, 49.86], [1.51, 3.43, 49.5], [-3.16, 10.74, 49.37], [-4.62, 9.59, 49.08], [-3.88, 5.99, 47.94], [-4.01, 4.14, 47.66], [-3.36, 8.86, 47.48], [-0.9, 9.82, 47.14], [1.69, 4.0, 46.87], [-7.19, 4.35, 46.85], [-2.44, 8.84, 45.84], [-4.94, 5.95, 45.79], [-2.98, 10.62, 45.54], [0.34, 1.08, 45.18], [-4.33, 8.39, 45.05], [-5.79, 7.24, 44.76], [-5.05, 3.65, 43.62], [-1.15, 9.86, 43.34], [-4.53, 6.52, 43.16], [-2.07, 7.48, 42.82], [0.52, 1.65, 42.55], [-4.33, 10.07, 42.53], [-3.61, 6.5, 41.52], [-6.11, 3.61, 41.47], [-4.16, 8.25, 41.24], [3.18, 6.87, 40.92], [-5.52, 6.05, 40.65], [-6.97, 4.91, 40.47], [-2.11, 9.33, 39.12], [-2.24, 7.4, 38.98], [-5.79, 4.09, 38.65], [-3.51, 5.28, 38.13], [3.5, 7.3, 38.38], [-5.77, 7.8, 36.88], [-4.9, 4.12, 37.03], [-2.86, 9.4, 37.07], [-5.63, 5.88, 36.64], [1.97, 4.01, 35.03], [-6.99, 3.77, 36.19], [-4.23, 10.51, 36.38], [2.34, 8.8, 56.46], [2.39, 6.96, 56.44], [-1.0, 3.47, 56.16], [1.49, 4.39, 55.92], [-4.11, 2.79, 55.58], [-0.79, 6.98, 55.59], [0.04, 3.49, 54.71], [1.52, 8.79, 54.6], [-0.54, 5.33, 54.37], [-1.36, 7.77, 53.97], [-2.09, 3.12, 53.6], [-3.45, 1.95, 53.4], [1.37, 6.32, 52.29], [1.21, 4.5, 52.02], [-2.21, 1.14, 51.82], [0.28, 2.09, 51.46], [-1.17, 8.35, 51.19], [-1.98, 4.68, 51.16], [-1.27, 1.11, 50.16], [0.26, 6.28, 50.11], [-1.8, 2.89, 49.86], [-2.52, 5.44, 49.5], [0.87, 8.72, 49.37], [-0.59, 7.57, 49.08], [0.15, 3.98, 47.94], [0.02, 2.12, 47.66], [0.67, 6.85, 47.48], [3.13, 7.81, 47.14], [-2.34, 6.01, 46.87], [-3.16, 2.34, 46.85], [1.59, 6.83, 45.84], [-0.91, 3.94, 45.79], [1.05, 8.61, 45.54], [-3.69, 3.1, 45.18], [-0.3, 6.38, 45.05], [-1.76, 5.23, 44.76], [-1.02, 1.64, 43.62], [2.88, 7.84, 43.34], [-0.5, 4.5, 43.16], [1.96, 5.47, 42.82], [-3.51, 3.67, 42.55], [-0.3, 8.06, 42.53], [0.42, 4.48, 41.52], [-2.08, 1.6, 41.47], [-0.12, 6.23, 41.2], [-0.79, 8.79, 40.91], [-1.55, 4.07, 40.77], [-2.95, 2.88, 40.45], [1.87, 7.16, 39.34], [1.83, 5.37, 39.2], [-1.61, 2.43, 38.7], [0.47, 3.4, 37.23], [-0.53, 9.32, 38.26], [-1.66, 5.66, 38.13], [-1.13, 2.17, 36.89], [0.86, 6.59, 36.97], [-1.95, 3.71, 36.4], [-1.83, 6.57, 36.53], [1.88, 7.98, 34.79], [-0.05, 7.69, 35.83]], "largest_force_eV_per_A": 0.054}, "notes_on_the_results": {"warnings": ["The slab of GeF₂ carries a field, by which its levels are put 0.38 eV higher at the interface than in its middle. The values are less sure for that.", "The joined cell has rearranged, moving an atom of F in GeF₂ by 2.5 Å, and another search could end elsewhere.", "The crystals have begun to react or mix, and the values include that. These atoms have lost at least half of their shortest bonds to their own crystal, and are bonded to the other: 1 F of GeF₂ (from Ge to Th)."]}, "run_times": ["structure search with the learned potential PET-MAD and D3 (240 atoms): 1,001 s on 16 vCPUs (AMD EPYC).", "r²SCAN+rVV10 potentials and edges of a bulk crystal in our DFT code, 2 runs (6 to 12 atoms): 6 s each on 16 vCPUs (AMD EPYC).", "HSE06 band edges of a bulk crystal in our DFT code, 2 runs (6 to 12 atoms): 9 to 11 s each on 16 vCPUs (AMD EPYC).", "r²SCAN+rVV10 relaxation of a slab in our DFT code, 3 runs (120 to 240 atoms): 194 to 1,892 s each on 16 vCPUs (AMD EPYC).", "r²SCAN+rVV10 single point of a slab in our DFT code (240 atoms): 1,017 s on 60 vCPUs (Intel Xeon).", "r²SCAN+rVV10 single point of a slab in our DFT code, 2 runs (120 atoms): 132 to 276 s each on 16 vCPUs (AMD EPYC)."]}